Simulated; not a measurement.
{"series": "Ordered monolayers: R–COOH → RCOO* + H*; bare monoclinic HfO₂(-111); 4.58 molecules per nm²", "what_changes": "the tail", "about": "These values are gathered from the members' own records, and the series may have further members that aren't given here. A pair of members is compared in the methods that have both. The methods disagree on it if two put it in opposite orders, each by more than any stated margin, and it's otherwise too close to tell if one is within that margin. Signs are counted likewise. A percentage is null where the mean size is within the margin. Agreement between methods doesn't show that they're right.", "quantities": [{"quantity": "the energy of the equation, per molecule, in eV", "methods_and_checks": ["Plane-wave PAW DFT in VASP 6.6.1, at 0 K with no vibrations. rev-vdW-DF2 relaxed the structures, and r²SCAN+rVV10, optB88-vdW and BEEF-vdW are single points on those. These calculations missed our marks against measured monolayers, as their changes of work function are off by 69 to 87%, mostly too negative, and their energies are unchecked. A second, harder search of 55 random layers found a packing over 0.1 eV lower for 3 of them, by up to 0.3 eV (16%). It moved their changes of work function, which depend strongly on the packing, by about 0.14 eV (12%) on average, and by up to 1.6 eV."], "members": [{"member": "R = ethyl", "rev-vdW-DF2": -2.14, "r²SCAN+rVV10": -2.36, "optB88-vdW": -2.31, "BEEF-vdW": -1.73}, {"member": "R = butyl", "rev-vdW-DF2": -2.29, "r²SCAN+rVV10": -2.51, "optB88-vdW": -2.53, "BEEF-vdW": -1.82}, {"member": "R = phenyl", "rev-vdW-DF2": -2.37, "r²SCAN+rVV10": -2.62, "optB88-vdW": -2.61, "BEEF-vdW": -1.91}, {"member": "R = benzyl", "rev-vdW-DF2": -2.31, "r²SCAN+rVV10": -2.57, "optB88-vdW": -2.57, "BEEF-vdW": -1.78}, {"member": "R = octyl", "rev-vdW-DF2": -2.62, "r²SCAN+rVV10": -2.87, "optB88-vdW": -3.01, "BEEF-vdW": -2.01}, {"member": "R = 11-aminoundecyl", "rev-vdW-DF2": -3.02, "r²SCAN+rVV10": -3.29, "optB88-vdW": -3.54, "BEEF-vdW": -2.27}, {"member": "R = 11-hydroxyundecyl", "rev-vdW-DF2": -3.01, "r²SCAN+rVV10": -3.28, "optB88-vdW": -3.53, "BEEF-vdW": -2.26}, {"member": "R = undec-10-enyl", "rev-vdW-DF2": -2.8, "r²SCAN+rVV10": -3.07, "optB88-vdW": -3.29, "BEEF-vdW": -2.09}, {"member": "R = undecyl", "rev-vdW-DF2": -2.86, "r²SCAN+rVV10": -3.12, "optB88-vdW": -3.35, "BEEF-vdW": -2.14}, {"member": "R = 12,12,12-trifluorododecyl", "rev-vdW-DF2": -2.82, "r²SCAN+rVV10": -3.13, "optB88-vdW": -3.39, "BEEF-vdW": -2.08}, {"member": "R = biphenyl-4-yl", "rev-vdW-DF2": -2.71, "r²SCAN+rVV10": -2.96, "optB88-vdW": -3.1, "BEEF-vdW": -2.12}, {"member": "R = dodecyl", "rev-vdW-DF2": -2.96, "r²SCAN+rVV10": -3.22, "optB88-vdW": -3.49, "BEEF-vdW": -2.21}, {"member": "R = octadecyl", "rev-vdW-DF2": -3.48, "r²SCAN+rVV10": -3.76, "optB88-vdW": -4.23, "BEEF-vdW": -2.51}], "agreement": {"margin": 0.1, "all methods": {"on_each_member's_sign": {"agree": 13, "disagree": 0}, "on_each_pair's_order": {"agree": 57, "disagree": 0, "too_close_to_tell": 21}}, "r²SCAN+rVV10 against rev-vdW-DF2": {"on_each_member's_sign": {"agree": 13, "disagree": 0}, "on_each_pair's_order": {"agree": 65, "disagree": 0, "too_close_to_tell": 13}, "mean_difference": -0.259, "mean_absolute_difference_as_percent_of_the_mean_size": 9.5, "mean_absolute_difference_in_changes_between_members_as_percent_of_their_mean_size": 6.1}, "optB88-vdW against rev-vdW-DF2": {"on_each_member's_sign": {"agree": 13, "disagree": 0}, "on_each_pair's_order": {"agree": 65, "disagree": 0, "too_close_to_tell": 13}, "mean_difference": -0.428, "mean_absolute_difference_as_percent_of_the_mean_size": 15.7, "mean_absolute_difference_in_changes_between_members_as_percent_of_their_mean_size": 44.1}, "BEEF-vdW against rev-vdW-DF2": {"on_each_member's_sign": {"agree": 13, "disagree": 0}, "on_each_pair's_order": {"agree": 58, "disagree": 0, "too_close_to_tell": 20}, "mean_difference": 0.651, "mean_absolute_difference_as_percent_of_the_mean_size": 23.9, "mean_absolute_difference_in_changes_between_members_as_percent_of_their_mean_size": 41.5}}}, {"quantity": "the change of work function, in eV", "methods_and_checks": ["Plane-wave PAW DFT in VASP 6.6.1, at 0 K with no vibrations. rev-vdW-DF2 relaxed the structures, and r²SCAN+rVV10, optB88-vdW and BEEF-vdW are single points on those. These calculations missed our marks against measured monolayers, as their changes of work function are off by 69 to 87%, mostly too negative, and their energies are unchecked. A second, harder search of 55 random layers found a packing over 0.1 eV lower for 3 of them, by up to 0.3 eV (16%). It moved their changes of work function, which depend strongly on the packing, by about 0.14 eV (12%) on average, and by up to 1.6 eV."], "members": [{"member": "R = ethyl", "rev-vdW-DF2": -1.54, "r²SCAN+rVV10": -1.53, "optB88-vdW": -1.53, "BEEF-vdW": -1.41}, {"member": "R = butyl", "rev-vdW-DF2": -1.56, "r²SCAN+rVV10": -1.54, "optB88-vdW": -1.54, "BEEF-vdW": -1.43}, {"member": "R = phenyl", "rev-vdW-DF2": -2.05, "r²SCAN+rVV10": -2.05, "optB88-vdW": -2.06, "BEEF-vdW": -1.94}, {"member": "R = benzyl", "rev-vdW-DF2": -0.93, "r²SCAN+rVV10": -0.89, "optB88-vdW": -0.91, "BEEF-vdW": -0.79}, {"member": "R = octyl", "rev-vdW-DF2": -1.55, "r²SCAN+rVV10": -1.54, "optB88-vdW": -1.54, "BEEF-vdW": -1.43}, {"member": "R = 11-aminoundecyl", "rev-vdW-DF2": -2.22, "r²SCAN+rVV10": -2.22, "optB88-vdW": -2.21, "BEEF-vdW": -2.08}, {"member": "R = 11-hydroxyundecyl", "rev-vdW-DF2": -0.52, "r²SCAN+rVV10": -0.5, "optB88-vdW": -0.5, "BEEF-vdW": -0.4}, {"member": "R = undec-10-enyl", "rev-vdW-DF2": -1.23, "r²SCAN+rVV10": -1.21, "optB88-vdW": -1.23, "BEEF-vdW": -1.12}, {"member": "R = undecyl", "rev-vdW-DF2": -1.42, "r²SCAN+rVV10": -1.41, "optB88-vdW": -1.42, "BEEF-vdW": -1.3}, {"member": "R = 12,12,12-trifluorododecyl", "rev-vdW-DF2": -0.19, "r²SCAN+rVV10": -0.16, "optB88-vdW": -0.17, "BEEF-vdW": -0.05}, {"member": "R = biphenyl-4-yl", "rev-vdW-DF2": -2.14, "r²SCAN+rVV10": -2.14, "optB88-vdW": -2.14, "BEEF-vdW": -2.03}, {"member": "R = dodecyl", "rev-vdW-DF2": -1.53, "r²SCAN+rVV10": -1.52, "optB88-vdW": -1.52, "BEEF-vdW": -1.41}, {"member": "R = octadecyl", "rev-vdW-DF2": -1.52, "r²SCAN+rVV10": -1.51, "optB88-vdW": -1.51, "BEEF-vdW": -1.4}], "agreement": {"margin": 0.3, "all methods": {"on_each_member's_sign": {"agree": 12, "disagree": 0, "too_close_to_tell": 1}, "on_each_pair's_order": {"agree": 55, "disagree": 0, "too_close_to_tell": 23}}, "r²SCAN+rVV10 against rev-vdW-DF2": {"on_each_member's_sign": {"agree": 12, "disagree": 0, "too_close_to_tell": 1}, "on_each_pair's_order": {"agree": 56, "disagree": 0, "too_close_to_tell": 22}, "mean_difference": 0.0138, "mean_absolute_difference_as_percent_of_the_mean_size": 1.0, "mean_absolute_difference_in_changes_between_members_as_percent_of_their_mean_size": 2.0}, "optB88-vdW against rev-vdW-DF2": {"on_each_member's_sign": {"agree": 12, "disagree": 0, "too_close_to_tell": 1}, "on_each_pair's_order": {"agree": 55, "disagree": 0, "too_close_to_tell": 23}, "mean_difference": 0.00923, "mean_absolute_difference_as_percent_of_the_mean_size": 0.8, "mean_absolute_difference_in_changes_between_members_as_percent_of_their_mean_size": 1.6}, "BEEF-vdW against rev-vdW-DF2": {"on_each_member's_sign": {"agree": 12, "disagree": 0, "too_close_to_tell": 1}, "on_each_pair's_order": {"agree": 55, "disagree": 0, "too_close_to_tell": 23}, "mean_difference": 0.124, "mean_absolute_difference_as_percent_of_the_mean_size": 8.8, "mean_absolute_difference_in_changes_between_members_as_percent_of_their_mean_size": 1.9}}}]}